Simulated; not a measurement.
{"formula": "LaMgCuP2", "space_group": "P3m1", "property": "lattice thermal conductivity", "of": {"temperature_K": 300}, "method": {"name": "the phonons' Boltzmann equation with three-phonon, four-phonon and isotope scattering, and wave-like tunnelling between branches, on forces from r²SCAN", "program": "The DFT code, phono3py 4.13 and FourPhonon 1.3, with our own scripts for the force constants", "known_error": "In our test of r²SCAN near 300 K on 44 crystals that are bonded in three dimensions, it lay typically 13% above single crystals' measured values and 50% above polycrystals', and one in ten was off by a factor of 2."}, "notes": ["The crystal is taken as perfectly ordered, and any mixing of its elements on one kind of site, as in a solid solution, would usually lower the conductivity, and greatly if their masses differ widely.", "The conductivity is a mean over directions, for the perfect lattice as it is at 0 K, whether or not that survives to this temperature.", "The force constants were fitted to the forces in 166 randomly displaced supercells, with Born charges found by perturbation theory with r²SCAN.", "The strongest bonds set the cubic forces' share, which says little of a loosely held atom.", "The carriers' medians are weighted by the heat that each mode carries, and that of the free path needn't be the product of the other two. These medians follow whichever modes still carry the heat, so more scattering can raise them.", "The carriers' speed along a direction is only its part that way, and the figures that name no direction are of the mean.", "Branches are counted from the lowest at each wavevector.", "The phonons' mesh has 2,601 wavevectors, and a listed mode's share of the heat is that of all its equivalent wavevectors together. The modes nearest Γ also stand for the longer waves that the mesh misses, so their shares, and those of the lowest frequencies, depend on the mesh. The four-phonon rates are sampled at random, so the lifetime and share of a mode that is scattered mostly that way can be far off.", "Tunnelling between branches is in the conductivity, and is left out of the shares of the heat and of the medians.", "An element's sites are numbered in the order in which the structure lists them.", "Wavevectors q are in the reciprocal axes of the conventional cell."], "structure": {"cell": {"a": 4.147, "c": 6.924}, "sites": [["La", "1a", 0, 0, 0], ["Mg", "1b", "1/3", "2/3", 0.4027], ["Cu", "1c", "2/3", "1/3", 0.6588], ["P", "1b", "1/3", "2/3", 0.7597], ["P", "1c", "2/3", "1/3", 0.2787]], "relaxed_in": "r²SCAN", "starting_structure": "a guess, made by putting other elements into another crystal's structure, and relaxing or resizing it with learned potentials"}, "values": {"conductivity_W_per_m_K": 2.1, "conductivity_by_axis_W_per_m_K": {"a": 2.5, "b": 2.5, "c": 1.2}, "isotopically_pure_conductivity_W_per_m_K": 2.1, "conductivity_in_100_nm_grains_W_per_m_K": 1.7, "conductivity_by_axis_within_one_100_nm_grain_W_per_m_K": {"a": 2.1, "b": 2.1, "c": 0.96}, "frequency_below_which_heat_is_carried_in_100_nm_grains_cm-1": {"50%": 73, "90%": 238}, "percent_of_heat_by_the_lowest_three_branches_in_100_nm_grains": 58, "lattice_thermal_diffusivity_mm2_per_s": 1.1, "isochoric_heat_capacity_MJ_per_m3_K": 1.84, "heat_carriers": {"median_free_path_nm": 11, "median_speed_km_per_s": 2.4, "median_lifetime_ps": 4.9, "percent_of_heat_capacity_that_carries_half_the_heat": 1.8}, "heat_carriers_along_the_best_direction": {"median_speed_km_per_s": 1.8, "median_lifetime_ps": 4.3, "percent_of_heat_capacity_that_carries_half_the_heat": 1.5}, "heat_carriers_along_the_worst_direction": {"median_speed_km_per_s": 1.8, "median_lifetime_ps": 6.3, "percent_of_heat_capacity_that_carries_half_the_heat": 0.45}, "frequency_below_which_heat_is_carried_cm-1": {"50%": 62, "90%": 197}, "percent_of_heat_by_frequency_cm-1": {"0 to 50": 35, "50 to 100": 31, "100 to 150": 11, "150 to 200": 13, "200 to 250": 3, "250 to 300": 2, "over 300": 5}, "percent_of_heat_by_branch": {"1": 21, "2": 25, "3": 18, "4": 2, "5": 2, "6": 5, "7 to 15": 27}, "modes_that_carry_the_most_heat": [{"branch": 3, "at": "q = (1/17, 0, 0)", "equivalent_wavevectors": 6, "frequency_cm-1": 30, "speed_km_per_s": 5.4, "lifetime_ps": 19, "percent_of_heat": 4.7}, {"branch": 1, "at": "q = (1/17, 0, 1/9)", "equivalent_wavevectors": 6, "frequency_cm-1": 23, "speed_km_per_s": 2.9, "lifetime_ps": 46, "percent_of_heat": 2.9}, {"branch": 3, "at": "q = (0, 1/17, 1/9)", "equivalent_wavevectors": 6, "frequency_cm-1": 40, "speed_km_per_s": 4.9, "lifetime_ps": 12, "percent_of_heat": 2.1}, {"branch": 1, "at": "q = (1/17, 1/17, 0)", "equivalent_wavevectors": 6, "frequency_cm-1": 28, "speed_km_per_s": 2.9, "lifetime_ps": 35, "percent_of_heat": 1.8}, {"branch": 1, "at": "q = (1/17, 0, 0)", "equivalent_wavevectors": 6, "frequency_cm-1": 17, "speed_km_per_s": 3.1, "lifetime_ps": 20, "percent_of_heat": 1.6}, {"branch": 2, "at": "q = (1/17, 0, 0)", "equivalent_wavevectors": 6, "frequency_cm-1": 18, "speed_km_per_s": 3.2, "lifetime_ps": 16, "percent_of_heat": 1.5}, {"branch": 3, "at": "q = (1/17, 1/17, 1/9)", "equivalent_wavevectors": 12, "frequency_cm-1": 56, "speed_km_per_s": 4.5, "lifetime_ps": 6.1, "percent_of_heat": 1.4}, {"branch": 1, "at": "q = (2/17, 1/17, 0)", "equivalent_wavevectors": 12, "frequency_cm-1": 42, "speed_km_per_s": 2.7, "lifetime_ps": 17, "percent_of_heat": 1.4}], "heat_capacity_weighted_anharmonic_linewidth_percent_of_frequency": 3.4, "that_linewidth_without_four_phonon_scattering_percent": 2.0, "cubic_forces_at_classical_thermal_displacements_percent_of_harmonic": 19, "four_phonon_percent_of_heat_carrying_phonons_scattering": 27, "tunnelling_percent_of_conductivity": 5}, "ground_state": {"method": "r²SCAN", "program": "dft", "energy_above_hull_meV_per_atom": 0, "magnetic_order": "none"}, "notes_on_the_results": {"notes": ["The conductivity would be 57% higher without four-phonon scattering, and 1% lower in the relaxation-time approximation. The rise without four-phonon scattering is more than those collisions' share suggests, partly since it rests on modes with little other scattering, which are sampled coarsely.", "Our own correction for the longest sound waves, which phono3py's mesh samples poorly, gives 8% of the conductivity.", "The grains' walls are taken to scatter every phonon. The conductivity in grains includes 0.10 W/(m K) of tunnelling, which was calculated again with the walls' scattering added to the modes' widths. The values by axis within one grain include tunnelling.", "Tunnelling isn't calculated again for the mean values without four-phonon scattering and with one isotope of each element, but is held at 0.10 W/(m K).", "By the fitted force constants, the lowest optical mode at Γ is 96 cm⁻¹, moving the atoms mostly perpendicular to c, with 72% of its kinetic energy on Cu and 27% on La; and the lowest mode of the waves that double the cell, at A, is 52 cm⁻¹, moving the atoms mostly perpendicular to c, with 66% of its kinetic energy on La, 17% on P (12% on P1) and 13% on Cu. A mode can be low because its atoms are heavy, so these shares needn't show which atom is held most loosely.", "A separate calculation of its harmonic spectrum, by frozen waves, found no imaginary mode at its own wavevectors.", "The remaining notes are on the crystal's structure and ground state.", "At its size, the gap in r²SCAN is typically 20 to 40% too narrow, by our tests, and can be under half the real one."]}, "run_times": {"this_property": ["Drawing of randomly displaced supercells: 2 s on 4 vCPUs (AMD EPYC).", "r²SCAN single point, 160 runs: from 8 s (20 atoms, 2×2×2 k-mesh) to 26 s (30 atoms, 12 k-points) on 4 vCPUs (AMD EPYC), summing to 45 min.", "r²SCAN single point, 10 runs (30 atoms): from 11 s (18 k-points) to 21 s (36 k-points) on 16 vCPUs (AMD EPYC), summing to 2.4 min.", "r²SCAN DFPT permittivity and Born charges with their ground state (5 atoms, 288 k-points, further k-points of its own for the field's response): 13 s on 16 vCPUs (AMD EPYC).", "phono3py and FourPhonon, phonon Boltzmann transport with three-phonon scattering and randomly sampled four-phonon processes, after a fit of force constants to given forces (5 atoms, 2,601 three-phonon q-points): 5.1 min on 16 vCPUs (AMD EPYC).", "Together these used 5.0 vCPU-hours."]}}